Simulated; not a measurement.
{"series": "Covers on the 1.82 nm (110) film of NiAl (CsCl type)", "what_changes": "the element on its upper face, at 8.6 atoms per nm²", "about": "These values are gathered from the members' own records, and the series may have further members that aren't given here. A pair of members is compared in the methods that have both. The methods disagree on it if two put it in opposite orders, each by more than any stated margin, and it's otherwise too close to tell if one is within that margin. Signs are counted likewise. A percentage is null where the mean size is within the margin. Agreement between methods doesn't show that they're right.", "quantities": [{"quantity": "the change in the ballistic conductance along [001], in % of the bare film's", "methods_and_checks": ["Plane-wave DFT in VASP, for perfect, free-standing cuts through the crystal, relaxed in r²SCAN, and scaled to each other method's lattice. The cover has one atom in each repeat of the bare film, or 8.6 per nm². It's perfectly ordered, so it changes the bands but scatters nothing. Its atoms lie 2.9 Å apart, in rows that are 4.0 Å apart and run at 0° to [001] and 90° to [1-10]. Sizes are nominal. The ballistic conductance counts the open channels at 300 K, and isn't a resistivity. It hasn't been checked against measurements."], "members": [{"member": "F", "r²SCAN": -11.0, "PBEsol": -12.0, "RPBE": -12.0}, {"member": "H", "r²SCAN": -20.0, "PBEsol": -20.0, "RPBE": -19.0}, {"member": "N", "note": "In r²SCAN the cover is unstable to its molecules at this coverage.", "r²SCAN": -21.0, "PBEsol": -24.0, "RPBE": -22.0}, {"member": "O", "r²SCAN": -13.0, "PBEsol": -15.0, "RPBE": -16.0}], "agreement": {"margin": 3.0, "all methods": {"on_each_member's_sign": {"agree": 4, "disagree": 0}, "on_each_pair's_order": {"agree": 3, "disagree": 0, "too_close_to_tell": 3}}, "PBEsol against r²SCAN": {"on_each_member's_sign": {"agree": 4, "disagree": 0}, "on_each_pair's_order": {"agree": 4, "disagree": 0, "too_close_to_tell": 2}, "mean_difference": -1.5, "mean_absolute_difference_as_percent_of_the_mean_size": 9.2, "mean_absolute_difference_in_changes_between_members_as_percent_of_their_mean_size": 27.0}, "RPBE against r²SCAN": {"on_each_member's_sign": {"agree": 4, "disagree": 0}, "on_each_pair's_order": {"agree": 3, "disagree": 0, "too_close_to_tell": 3}, "mean_difference": -1.0, "mean_absolute_difference_as_percent_of_the_mean_size": 9.2, "mean_absolute_difference_in_changes_between_members_as_percent_of_their_mean_size": 32.4}}}, {"quantity": "the change in the ballistic conductance along [1-10], in % of the bare film's", "methods_and_checks": ["Plane-wave DFT in VASP, for perfect, free-standing cuts through the crystal, relaxed in r²SCAN, and scaled to each other method's lattice. The cover has one atom in each repeat of the bare film, or 8.6 per nm². It's perfectly ordered, so it changes the bands but scatters nothing. Its atoms lie 2.9 Å apart, in rows that are 4.0 Å apart and run at 0° to [001] and 90° to [1-10]. Sizes are nominal. The ballistic conductance counts the open channels at 300 K, and isn't a resistivity. It hasn't been checked against measurements."], "members": [{"member": "F", "r²SCAN": -6.0, "PBEsol": -6.0, "RPBE": -6.0}, {"member": "H", "r²SCAN": -20.0, "PBEsol": -19.0, "RPBE": -22.0}, {"member": "N", "note": "In r²SCAN the cover is unstable to its molecules at this coverage.", "r²SCAN": -38.0, "PBEsol": -38.0, "RPBE": -39.0}, {"member": "O", "r²SCAN": -35.0, "PBEsol": -34.0, "RPBE": -36.0}], "agreement": {"margin": 3.0, "all methods": {"on_each_member's_sign": {"agree": 4, "disagree": 0}, "on_each_pair's_order": {"agree": 5, "disagree": 0, "too_close_to_tell": 1}}, "PBEsol against r²SCAN": {"on_each_member's_sign": {"agree": 4, "disagree": 0}, "on_each_pair's_order": {"agree": 5, "disagree": 0, "too_close_to_tell": 1}, "mean_difference": 0.5, "mean_absolute_difference_as_percent_of_the_mean_size": 2.0, "mean_absolute_difference_in_changes_between_members_as_percent_of_their_mean_size": 3.6}, "RPBE against r²SCAN": {"on_each_member's_sign": {"agree": 4, "disagree": 0}, "on_each_pair's_order": {"agree": 5, "disagree": 0, "too_close_to_tell": 1}, "mean_difference": -1.0, "mean_absolute_difference_as_percent_of_the_mean_size": 4.0, "mean_absolute_difference_in_changes_between_members_as_percent_of_their_mean_size": 5.4}}}]}